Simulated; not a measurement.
{"series": "Selective deposition: each precursor on a layer of aniline on hydroxylated wurtzite ZnO(0001), with 5.6 bridging OH per nm²", "what_changes": "the precursor", "about": "These values are gathered from the members' own records, and the series may have further members that aren't given here. A pair of members is compared in the methods that have both. The methods disagree on it if two put it in opposite orders, each by more than any stated margin, and it's otherwise too close to tell if one is within that margin. Signs are counted likewise. A percentage is null where the mean size is within the margin. Agreement between methods doesn't show that they're right.", "quantities": [{"quantity": "the whole precursor's adsorption energy on the full layer, in eV", "methods_and_checks": ["Plane-wave PAW DFT on slabs in the DFT code. Learned potentials proposed the structures, r²SCAN+rVV10 converged them, and any other method is a single point on those. Energies have no zero-point terms. Each member has the fastest of its searched reactions, by transition-state theory at 250 °C and 10 Pa, so the sort can change along the series. A product can fall back until its by-product leaves, or until a further step uses it up, which is assumed to take a second. An H atom that splits off an arriving molecule on a metal is assumed not to return. The layer is one packing in a small periodic cell, on an ideal slab, and a missing molecule repeats in every cell. A real layer has a range of gaps, and boundaries and dirt, and can spread aside to make room. A co-reactant can also change it, as by hydrolysing a silane's remaining ligands. So these numbers don't say whether a real film grows. No barrier in a layer has been checked against a measurement. Forty cases on layers were searched again, from another seed and with twice the effort. In r²SCAN+rVV10, 76 bound states moved by 0.06 eV on average (5% of the binding), and three were lower by 0.2 to 0.9 eV. 126 reactions' tops moved by 0.15 eV (13% of their mean distance from the gas's level): 12 were lower by 0.2 to 1.3 eV, and 14 higher by 0.2 to 1.0. So the fastest rate at 250 °C moved over a hundredfold on 17 of 75 faces. Both searches share their potentials and their rules for sites, and can miss the same path. These are calculated steps on ideal slabs, and no forecast of whether or where a film grows, even where the methods agree. A rule that we built on such steps called 22 of 50 published cases of selective deposition rightly (44%), where always saying “no selectivity” gets 25."], "members": [{"member": "HfCl₄ [hafnium tetrachloride]", "r²SCAN+rVV10": -0.44, "rev-vdW-DF2": -0.36, "optB88-vdW": -0.55, "HSE06-D3(BJ)": -0.54}, {"member": "MoCl₅ [molybdenum pentachloride]", "note": "It's held by a transfer of charge, with no bond, and so this depends on its coverage.", "r²SCAN+rVV10": -0.99, "rev-vdW-DF2": -0.79, "optB88-vdW": -1.03, "HSE06-D3(BJ)": -0.97}, {"member": "MoO₂Cl₂ [dichlorodioxomolybdenum]", "r²SCAN+rVV10": -0.38, "rev-vdW-DF2": -0.3, "optB88-vdW": -0.45, "HSE06-D3(BJ)": -0.44}]}, {"quantity": "the energy of the fastest reaction's top on the full layer, from the reactants, in eV"}, {"quantity": "the whole precursor's adsorption energy on the layer with one molecule missing, in eV", "methods_and_checks": ["Plane-wave PAW DFT on slabs in the DFT code. Learned potentials proposed the structures, r²SCAN+rVV10 converged them, and any other method is a single point on those. Energies have no zero-point terms. Each member has the fastest of its searched reactions, by transition-state theory at 250 °C and 10 Pa, so the sort can change along the series. A product can fall back until its by-product leaves, or until a further step uses it up, which is assumed to take a second. An H atom that splits off an arriving molecule on a metal is assumed not to return. The layer is one packing in a small periodic cell, on an ideal slab, and a missing molecule repeats in every cell. A real layer has a range of gaps, and boundaries and dirt, and can spread aside to make room. A co-reactant can also change it, as by hydrolysing a silane's remaining ligands. So these numbers don't say whether a real film grows. No barrier in a layer has been checked against a measurement. Forty cases on layers were searched again, from another seed and with twice the effort. In r²SCAN+rVV10, 76 bound states moved by 0.06 eV on average (5% of the binding), and three were lower by 0.2 to 0.9 eV. 126 reactions' tops moved by 0.15 eV (13% of their mean distance from the gas's level): 12 were lower by 0.2 to 1.3 eV, and 14 higher by 0.2 to 1.0. So the fastest rate at 250 °C moved over a hundredfold on 17 of 75 faces. Both searches share their potentials and their rules for sites, and can miss the same path. These are calculated steps on ideal slabs, and no forecast of whether or where a film grows, even where the methods agree. A rule that we built on such steps called 22 of 50 published cases of selective deposition rightly (44%), where always saying “no selectivity” gets 25."], "members": [{"member": "HfCl₄ [hafnium tetrachloride]", "r²SCAN+rVV10": -0.56, "rev-vdW-DF2": -0.48, "optB88-vdW": -0.72, "HSE06-D3(BJ)": -0.72}, {"member": "MoCl₅ [molybdenum pentachloride]", "note": "It's held by a transfer of charge, with no bond, and so this depends on its coverage.", "r²SCAN+rVV10": -0.97, "rev-vdW-DF2": -0.83, "optB88-vdW": -1.11, "HSE06-D3(BJ)": -1.02}, {"member": "MoO₂Cl₂ [dichlorodioxomolybdenum]", "r²SCAN+rVV10": -1.13, "rev-vdW-DF2": -0.73, "optB88-vdW": -1.0, "HSE06-D3(BJ)": -1.25}]}, {"quantity": "the energy of the fastest reaction's top on the layer with one molecule missing, from the reactants, in eV"}]}